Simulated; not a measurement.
{"formula": "La6TcBr10", "space_group": "P-1", "property": "magnetic ground state among collinear orders", "method": {"name": "r²SCAN+rVV10", "program": "dft", "known_error": "On insulators without a U in our tests, it told rightly whether a magnet has a net moment or is an antiferromagnet in 124 of 135, missed measured ordered moments by 0.4 μB on average, and gave an order to 9 of 22 that really have none. Its competing phases and elements may have used any of our builds. Put on one zero, their energies agreed within 0.13 meV per atom in nine of ten, but about one magnetic run in fifty ended in another state."}, "notes": ["The moments are spins alone, and a site's is that within a sphere whose radius is about 0.4 of its atom's shortest bond.", "A label such as La1 counts that element's sites, in the structure's order."], "caution": "Some of these results are doubtful; see the notes after them.", "structure": {"cell": {"a": 7.716, "b": 9.513, "c": 9.613, "alpha": 111.59, "beta": 108.01, "gamma": 97.4}, "sites": [["La", "2i", 0.0111, 0.8871, 0.6851], ["La", "2i", 0.1286, 0.7521, 0.0443], ["La", "2i", 0.3783, 0.1982, 0.1527], ["Tc", "1a", 0, 0, 0], ["Br", "2i", 0.1024, 0.8365, 0.3724], ["Br", "2i", 0.1822, 0.6247, 0.723], ["Br", "2i", 0.266, 0.4593, 0.0727], ["Br", "2i", 0.3935, 0.291, 0.4865], ["Br", "2i", 0.4426, 0.0761, 0.8233]], "relaxed_in": "r²SCAN+rVV10", "starting_structure": "a guess, made by putting other elements into another crystal's structure, and relaxing or resizing it with learned potentials"}, "values": {"magnetic_order": "antiferromagnetic", "kind_of_order_is_decided_in_this_method": true, "net_moment_μB_per_formula_unit": 0.0, "site_moments_μB": {"La1": [0.14, -0.14], "La2": [0.14, -0.14], "La3": [0.15, -0.15], "Tc": [0.22, -0.22]}, "list_of_orders": [{"order": "spins opposed in all of the La2–Tc pairs at 2.80 Å, all of the La2–La2 pairs at 4.61 Å, none of the La2–La3 pairs at 4.79 Å, all at 6.17 Å and none of the La3–La3 pairs at 6.52 Å", "energy_meV_per_magnetic_atom": -2.2}, {"order": "the ground state's order (spins opposed in all of the La2–Tc pairs at 2.80 Å, all of the La2–La2 pairs at 4.61 Å, all of the La2–La3 pairs at 4.79 Å, all at 6.17 Å and all of the La3–La3 pairs at 6.52 Å)", "energy_meV_per_magnetic_atom": -2.2}, {"order": "spins opposed in all of the La2–Tc pairs at 2.80 Å, all of the La2–La2 pairs at 4.61 Å, all of the La2–La3 pairs at 4.79 Å, all at 6.17 Å and none of the La3–La3 pairs at 6.52 Å", "energy_meV_per_magnetic_atom": -1.3}, {"order": "spins opposed in all of the La2–Tc pairs at 2.80 Å, none of the La2–La2 pairs at 4.61 Å, none of the La2–La3 pairs at 4.79 Å, none at 6.17 Å and none of the La3–La3 pairs at 6.52 Å", "energy_meV_per_magnetic_atom": 0}]}, "ground_state": {"method": "r²SCAN+rVV10", "program": "dft", "energy_above_hull_meV_per_atom": 0}, "notes_on_the_results": {"notes": ["By their coarse meshes of k-points, the list's energies can be several meV off.", "Spins are opposed in all of the La2–Tc pairs at 2.79 Å and in all of the La1–Tc pairs at 2.85 Å. The pairs that Br bridges at over 140° are La–Br–La at 6.16 to 6.29 Å (170 to 177°), all opposed.", "This is the lowest state found from 36 collinear starts. The list's distances and energies, per La or Tc atom, are from rougher runs with fewer k-points, on the structure relaxed from parallel spins. With the two compared states relaxed and with the full k-points, this state lies 2.3 meV per La or Tc atom below the state that parallel spins led to. Some spins of a parallel start turned over by themselves, so there is no relaxed parallel state to compare with. The list leaves out further states, from −1.2 up.", "Where a spin is spread over several atoms, as here, the gap in r²SCAN+rVV10 was typically about half of HSE06's in our tests."]}}